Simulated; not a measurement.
{"material": "Fm-3m Cs₂PbCl₆(100) on Fm-3m HoN(100)", "family": "junctions of semiconductors and insulators", "design": {"substrate": "HoN", "film": "Cs2PbCl6", "fit": 1}, "method": "One abrupt interface between two stoichiometric slabs in vacuum, at 0 K, with the film strained to the substrate. Indices are on the axes of each space group's standard setting. Each crystal was relaxed beforehand in r²SCAN+rVV10 in VASP. The learned potential PET-MAD ranked its faces and endings, and with D3 chose the arrangement, and but for magnetic metals and some other magnets set the film's thinning and inner displacements and each slab's far face, which DFT holds as they are. r²SCAN+rVV10 in our DFT code (PAW, 480 eV, dipole correction) relaxed up to 6 Å on each side of the interface, and the same atoms of each slab alone, for up to three pairs of endings. The values are those of the pair with the highest work of separation less the cost of its two cuts, which is the potential's less what the bare slabs gain in DFT. Band edges are those of the unstrained bulk crystals in HSE06, plus any spin–orbit shift from r²SCAN in VASP, lined up by the atoms' potentials in each slab's middle, and followed to the interface along any field there.", "check_against_measurements": {"summary": "The valence offsets were compared with published measurements on 103 pairs, whatever face was measured, and the conduction offsets on 40, many of them derived from measured gaps. They were 0.91 and 0.93 eV off (root mean square). Half of the valence offsets were within 0.38 eV, but 19 missed by over 1 eV, and the worst by 3.9 eV. Sorted afterwards, those with a face that is said to be made neutral by a partly filled plane, or with a warning of a field, did no better than predicting no change, and those with a gap of over 6 eV were about 1.2 eV off. The work and the dipole are unchecked. About a fifth of the library was added after this comparison: most of its magnets, ordered alloys and semimetals, every crystal of over 24 atoms, and those with Pr, Nd or a noble gas.", "properties": {"valence offset": {"bar": "missed, with a mean error in a change of 0.92 eV, against a bar of 0.35 and 1.76 for predicting no change", "least_change_taken_as_resolved": "0.95 eV"}, "conduction offset": {"bar": "missed, with a mean error in a change of 0.70 eV, against a bar of 0.35 and 1.42 for predicting no change", "least_change_taken_as_resolved": "0.95 eV"}}}, "known_limit": "Where our DFT code holds a lanthanide's 4f shell in the core, it uses pslibrary's PAW files with an added f projector. That projector was set by agreement with VASP, so a repeat in VASP isn't wholly independent. Our DFT code often warns that a k-mesh, which is shifted off Γ, lacks the crystal's symmetry. For 107 bulk crystals with that warning, the HSE06 gaps were within 0.1 eV of VASP's. Its effect on the slabs is untested.", "warnings": ["The 4f electrons of Ho are held in the core, as for a trivalent atom, by pslibrary's PAW files with an added f projector that was set by agreement with VASP.", "Nothing tests how far the two crystals would react in time, or whether this interface could be grown. Other faces, endings or oxygen contents can give very different values."], "caution": "Some of these results are doubtful; see the notes after them.", "substrate": {"formula": "HoN", "space_group": "Fm-3m", "lattice_lengths_A": [4.844, 4.844, 4.844], "face": "(100)", "cells_in_the_ending": 1, "outer_planes_before_relaxing": "HoN, HoN at 2.4 Å", "on_the_relaxed_bare_face": "each element's outermost atom lies at a depth of 0.0 Å for Ho and 0.0 Å for N", "hse06_gap_eV": 0.83, "r2scan_rvv10_gap_without_spin_orbit_coupling_eV": 0.37, "spin_orbit_coupling_included": true, "bare_ionisation_energy_eV": 3.91, "bare_electron_affinity_eV": 3.08}, "film": {"formula": "Cs2PbCl6", "space_group": "Fm-3m", "lattice_lengths_A": [10.377, 10.377, 10.377], "face": "(100)", "cells_in_the_ending": 1, "outer_planes_before_relaxing": "CsCl, PbCl₄ at 2.6 Å (the cut goes through a plane of Cs₂Cl₂, and leaves it partly filled, with CsCl)", "on_the_relaxed_bare_face": "each element's outermost atom lies at a depth of 0.0 Å for Cl, 0.4 Å for Cs and 2.5 Å for Pb", "note": "The lattice lengths are the unstrained crystal's, and the bare levels the strained film's.", "hse06_gap_eV": 2.42, "r2scan_rvv10_gap_without_spin_orbit_coupling_eV": 1.59, "spin_orbit_coupling_included": true, "bare_ionisation_energy_eV": 6.93, "bare_electron_affinity_eV": 4.5}, "fit": "1 cell of Cs₂PbCl₆(100) on 5 of HoN(100), with [01-1] along [01-3], in 58.7 Å² and 136 atoms; the film is strained by +4.4% and +4.4% in the plane and −4.3% along its normal", "values": {"valence_offset_eV": -1.86, "conduction_offset_eV": -0.26, "work_of_separation_J_per_m2": 0.31, "shortest_distance_across_A": 2.97, "interface_dipole_eV": 1.16, "alignment": "staggered (type II), with the lower conduction edge in Cs₂PbCl₆ and the higher valence edge in HoN"}, "standard_errors": {}, "definitions": {"valence_offset_eV": "The film's valence edge less the substrate's.", "conduction_offset_eV": "The film's conduction edge less the substrate's.", "work_of_separation_J_per_m2": "The energy to part the interface into two relaxed slabs, with the film still strained.", "shortest_distance_across_A": "The shortest distance between an atom of the substrate and one of the film.", "interface_dipole_eV": "How far joining raises the film's levels against the substrate's, from where a common vacuum level puts them."}, "search": ["the learned potential PET-MAD, with D3's dispersion, relaxed 32 placings, and has a work of separation of 0.44 J/m² for this one", "HoN ends, before relaxing and in one cell of its face, in HoN, HoN at 2.4 Å", "Cs₂PbCl₆ ends, before relaxing and in one cell of its face, in CsCl, PbCl₄ at 2.6 Å (the cut goes through a plane of Cs₂Cl₂, and leaves it partly filled, with CsCl)", "the potential has no spin, and was given Y in place of Ho"], "other_endings": [], "bonding": "shortest distance across 2.97 Å (Cl–Ho, the film's atom first); contacts within 1.17 times their covalent radii and 0.7 Å of both atoms' shortest: Cl–Ho 3.4 per nm² at 2.97–2.99 Å, Cs–Ho 1.7 per nm² at 3.46 Å", "structure": {"cell_A": [[3.425, 6.851, 0.0], [-6.851, 3.425, 0.0], [0.0, 0.0, 57.6]], "symbols": "Ho N Ho N Ho N Ho N Ho N Ho N Ho N Ho N Ho N Ho N Ho N Ho N Ho N Ho N Ho N Ho N Ho N Ho N Ho N Ho N Ho N Ho N Ho N Ho N Ho N Ho N Ho N Ho N Ho N Ho N Ho N Ho N Ho N Ho N Ho N Ho N Ho N Ho N Ho N Ho N Ho N Ho N Ho N Ho N Ho N Ho N Ho N Ho N Ho N Ho N Cs Cl Pb Cl Cl Cl Cl Cl Cs Cs Cl Pb Cl Cl Cl Cl Cl Cs Cs Cl Pb Cl Cl Cl Cl Cl Cs Cs Cl Pb Cl Cl Cl Cl Cl Cs", "substrate_atoms": 100, "positions_from_the_learned_potential_A": [[-1.71, 5.14, 6.52], [-3.43, 6.85, 6.56], [-3.42, 3.43, 8.92], [-1.72, 5.14, 8.9], [-1.71, 5.14, 11.39], [-3.43, 3.43, 11.39], [-3.43, 3.43, 13.81], [-1.71, 5.14, 13.81], [-1.71, 5.14, 16.23], [-3.43, 6.85, 16.23], [-3.43, 3.43, 18.65], [-1.71, 5.14, 18.65], [-1.71, 5.14, 21.07], [-3.43, 3.43, 21.07], [-3.43, 3.43, 23.5], [-1.71, 5.14, 23.5], [-1.71, 5.14, 26.01], [-3.42, 3.42, 25.98], [-3.44, 3.43, 28.41], [-1.72, 5.14, 28.35], [-1.71, 8.56, 6.52], [3.42, 6.85, 6.56], [-3.42, 6.85, 8.92], [-1.72, 8.56, 8.9], [-1.71, 8.56, 11.39], [-3.43, 6.85, 11.39], [-3.43, 6.85, 13.81], [-1.71, 8.56, 13.81], [-1.71, 8.56, 16.23], [-3.43, 10.28, 16.23], [-3.43, 6.85, 18.65], [-1.71, 8.56, 18.65], [-1.71, 8.56, 21.07], [-3.43, 6.85, 21.07], [-3.43, 6.85, 23.5], [-1.71, 8.56, 23.5], [-1.71, 8.54, 25.98], [-3.42, 6.85, 25.96], [-3.45, 6.86, 28.51], [-1.73, 8.55, 28.34], [-5.14, 5.14, 6.52], [-0.0, 3.42, 6.56], [-6.85, 3.43, 8.92], [-5.14, 5.14, 8.9], [-5.14, 5.14, 11.39], [0.0, 0.0, 11.39], [0.0, 0.0, 13.81], [-5.14, 5.14, 13.81], [-5.14, 5.14, 16.23], [-0.0, 3.43, 16.23], [0.0, 0.0, 18.65], [-5.14, 5.14, 18.65], [-5.14, 5.14, 21.07], [0.0, 0.0, 21.07], [0.0, 0.0, 23.5], [-5.14, 5.14, 23.5], [-5.13, 5.16, 25.96], [-0.0, 0.0, 25.94], [-3.43, 10.27, 28.27], [-5.14, 5.08, 28.23], [1.71, 5.14, 6.52], [-0.0, 6.85, 6.56], [0.0, 3.43, 8.92], [1.71, 5.14, 8.9], [1.71, 5.14, 11.39], [-0.0, 3.43, 11.39], [-0.0, 3.43, 13.81], [1.71, 5.14, 13.81], [1.71, 5.14, 16.23], [-0.0, 6.85, 16.23], [-0.0, 3.43, 18.65], [1.71, 5.14, 18.65], [1.71, 5.14, 21.07], [-0.0, 3.43, 21.07], [-0.0, 3.43, 23.5], [1.71, 5.14, 23.5], [1.7, 5.12, 25.97], [-0.01, 3.43, 25.96], [0.03, 3.42, 28.51], [1.71, 5.2, 28.23], [-1.71, 1.71, 6.52], [-3.43, 3.42, 6.56], [0.0, 6.85, 8.92], [-1.72, 1.71, 8.9], [-1.71, 1.71, 11.39], [-0.0, 6.85, 11.39], [-0.0, 6.85, 13.81], [-1.71, 1.71, 13.81], [-1.71, 1.71, 16.23], [-3.43, 3.43, 16.23], [-0.0, 6.85, 18.65], [-1.71, 1.71, 18.65], [-1.71, 1.71, 21.07], [-0.0, 6.85, 21.07], [-0.0, 6.85, 23.5], [-1.71, 1.71, 23.5], [-1.71, 1.73, 25.98], [-0.01, 6.86, 25.98], [0.02, 6.84, 28.41], [-1.7, 1.73, 28.34], [-1.7, 5.25, 50.69], [-3.41, 1.81, 51.08], [-3.42, 1.82, 48.53], [-1.01, 2.64, 48.53], [-2.4, 7.85, 48.52], [0.78, 6.24, 48.51], [-4.2, 4.25, 48.53], [-3.42, 1.83, 46.02], [0.01, 0.12, 46.07], [-1.71, 5.25, 45.96], [1.73, 3.53, 46.04], [1.73, 3.54, 43.52], [-2.69, 7.76, 43.52], [-0.71, 2.75, 43.52], [-4.34, 4.52, 43.52], [0.94, 5.98, 43.52], [1.72, 3.54, 41.0], [-1.7, 5.25, 41.03], [0.01, 0.11, 41.03], [-3.41, 1.83, 41.07], [-3.41, 1.83, 38.55], [-0.98, 2.62, 38.55], [-2.42, 7.89, 38.55], [0.8, 6.24, 38.55], [-4.2, 4.27, 38.55], [-3.42, 1.81, 36.01], [0.01, 0.1, 36.15], [-1.69, 5.26, 36.02], [1.73, 3.56, 36.22], [1.73, 3.52, 33.68], [-2.62, 7.73, 33.45], [-0.77, 2.7, 33.48], [-4.21, 4.47, 33.43], [0.81, 5.99, 33.33], [-5.14, 6.84, 30.81], [-6.8, 3.53, 31.73]], "relaxed_positions_A": [[-1.71, 5.14, 6.52], [-3.43, 6.85, 6.56], [-3.42, 3.43, 8.92], [-1.72, 5.14, 8.9], [-1.71, 5.14, 11.39], [-3.43, 3.43, 11.39], [-3.43, 3.43, 13.81], [-1.71, 5.14, 13.81], [-1.71, 5.14, 16.23], [-3.43, 6.85, 16.23], [-3.43, 3.43, 18.65], [-1.71, 5.14, 18.65], [-1.71, 5.14, 21.07], [-3.43, 3.43, 21.07], [-3.43, 3.43, 23.5], [-1.71, 5.14, 23.5], [-1.71, 5.14, 25.94], [-3.42, 3.42, 25.94], [-3.42, 3.42, 28.29], [-1.71, 5.14, 28.25], [-1.71, 8.56, 6.52], [3.42, 6.85, 6.56], [-3.42, 6.85, 8.92], [-1.72, 8.56, 8.9], [-1.71, 8.56, 11.39], [-3.43, 6.85, 11.39], [-3.43, 6.85, 13.81], [-1.71, 8.56, 13.81], [-1.71, 8.56, 16.23], [-3.43, 10.28, 16.23], [-3.43, 6.85, 18.65], [-1.71, 8.56, 18.65], [-1.71, 8.56, 21.07], [-3.43, 6.85, 21.07], [-3.43, 6.85, 23.5], [-1.71, 8.56, 23.5], [-1.71, 8.54, 25.92], [-3.43, 6.85, 25.93], [-3.43, 6.85, 28.38], [-1.73, 8.56, 28.25], [-5.14, 5.14, 6.52], [-0.0, 3.42, 6.56], [-6.85, 3.43, 8.92], [-5.14, 5.14, 8.9], [-5.14, 5.14, 11.39], [0.0, 0.0, 11.39], [0.0, 0.0, 13.81], [-5.14, 5.14, 13.81], [-5.14, 5.14, 16.23], [0.0, 3.43, 16.23], [0.0, 0.0, 18.65], [-5.14, 5.14, 18.65], [-5.14, 5.14, 21.07], [0.0, 0.0, 21.07], [0.0, 0.0, 23.5], [-5.14, 5.14, 23.5], [-5.13, 5.16, 25.91], [0.0, 0.0, 25.91], [-3.43, 10.27, 28.19], [-5.14, 5.09, 28.18], [1.71, 5.14, 6.52], [-0.0, 6.85, 6.56], [0.0, 3.43, 8.92], [1.71, 5.14, 8.9], [1.71, 5.14, 11.39], [0.0, 3.43, 11.39], [0.0, 3.43, 13.81], [1.71, 5.14, 13.81], [1.71, 5.14, 16.23], [0.0, 6.85, 16.23], [0.0, 3.43, 18.65], [1.71, 5.14, 18.65], [1.71, 5.14, 21.07], [0.0, 3.43, 21.07], [0.0, 3.43, 23.5], [1.71, 5.14, 23.5], [1.7, 5.12, 25.91], [0.0, 3.43, 25.93], [0.01, 3.43, 28.37], [1.72, 5.18, 28.18], [-1.71, 1.71, 6.52], [-3.43, 3.42, 6.56], [0.0, 6.85, 8.92], [-1.72, 1.71, 8.9], [-1.71, 1.71, 11.39], [0.0, 6.85, 11.39], [0.0, 6.85, 13.81], [-1.71, 1.71, 13.81], [-1.71, 1.71, 16.23], [-3.43, 3.43, 16.23], [0.0, 6.85, 18.65], [-1.71, 1.71, 18.65], [-1.71, 1.71, 21.07], [0.0, 6.85, 21.07], [0.0, 6.85, 23.5], [-1.71, 1.71, 23.5], [-1.71, 1.73, 25.92], [-0.01, 6.86, 25.94], [0.01, 6.85, 28.3], [-1.7, 1.72, 28.24], [-1.71, 5.26, 50.66], [-3.43, 1.82, 51.05], [-3.43, 1.83, 48.51], [-1.02, 2.66, 48.5], [-2.41, 7.86, 48.5], [0.77, 6.25, 48.49], [-4.21, 4.26, 48.51], [-3.43, 1.84, 45.99], [0.0, 0.13, 46.04], [-1.72, 5.26, 45.94], [1.71, 3.54, 46.02], [1.71, 3.55, 43.49], [-2.7, 7.77, 43.49], [-0.72, 2.76, 43.49], [-4.35, 4.54, 43.49], [0.92, 5.99, 43.5], [1.71, 3.55, 40.97], [-1.71, 5.26, 41.01], [0.0, 0.12, 41.01], [-3.42, 1.84, 41.05], [-3.42, 1.84, 38.53], [-0.99, 2.63, 38.52], [-2.44, 7.9, 38.53], [0.79, 6.25, 38.53], [-4.22, 4.28, 38.53], [-3.42, 1.82, 36.0], [-0.02, 0.12, 36.11], [-1.69, 5.27, 36.0], [1.68, 3.65, 36.13], [1.71, 3.54, 33.6], [-2.66, 7.75, 33.51], [-0.77, 2.72, 33.53], [-4.31, 4.49, 33.68], [0.87, 6.01, 33.39], [-5.12, 6.76, 30.82], [-6.74, 3.54, 31.65]], "largest_force_eV_per_A": 0.036}, "notes_on_the_results": {"warnings": ["The slab of HoN carries a field, by which its levels are put 0.15 eV higher at the interface than in its middle. The values are less sure for that.", "Cs₂PbCl₆'s bare levels, and so the dipole, are those of its partly filled plane, and may be far from a real surface's. So may the line-up, where the crystals hardly bond."]}, "run_times": ["structure search with the learned potential PET-MAD and D3 (136 atoms): 276 s on 16 vCPUs (AMD EPYC).", "r²SCAN+rVV10 potentials and edges of a bulk crystal in our DFT code, 2 runs (2 to 9 atoms): 5 to 6 s each on 16 vCPUs (AMD EPYC).", "HSE06 band edges of a bulk crystal in our DFT code (2 atoms): 7 s on 16 vCPUs (AMD EPYC).", "HSE06 band edges of a bulk crystal in our DFT code (9 atoms): 17 s on 16 vCPUs (Intel Xeon).", "r²SCAN+rVV10 relaxation of a slab in our DFT code, 3 runs (36 to 136 atoms): 23 to 460 s each on 16 vCPUs (AMD EPYC, Intel Xeon).", "r²SCAN+rVV10 single point of a slab in our DFT code, 3 runs (36 to 136 atoms): 58 to 537 s each on 16 vCPUs (Intel Xeon)."]}